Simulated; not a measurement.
{"formula": "Ba4YRu3O12", "space_group": "Cm", "property": "magnetic ground state among collinear orders", "method": {"name": "r²SCAN", "program": "dft", "known_error": "On insulators without a U in our tests, it told rightly whether a magnet has a net moment or is an antiferromagnet in 124 of 135, missed measured ordered moments by 0.4 μB on average, and gave an order to 9 of 22 that really have none. Its competing phases and elements may have used any of our builds. Put on one zero, their energies agreed within 0.13 meV per atom in nine of ten, but about one magnetic run in fifty ended in another state."}, "notes": ["The moments are spins alone, and a site's is that within a sphere whose radius is about 0.4 of its atom's shortest bond. That holds only a third to three quarters of a 4d or 5d ion's spin.", "A label such as Ru2 counts that element's sites, in the structure's order.", "The crystal's structure is within 0.1 Å of space group C2/m."], "caution": "Some of these results are doubtful; see the notes after them.", "values": {"magnetic_order": "antiferromagnetic", "kind_of_order_is_decided_in_this_method": true, "net_moment_μB_per_formula_unit": 0.0, "site_moments_μB": {"Ru2": [0.64, -0.64], "Ru1": [1.25, -1.25], "Ru3": [1.29, -1.29], "O5": [0.1, -0.1], "O4": [0.08, -0.08], "O3": [0.08, -0.08], "O7": [0.13, -0.13], "O6": [0.11, -0.11], "O1": [0.12, -0.12], "O2": [0.12, -0.12]}, "list_of_orders": [{"order": "the ground state's order (spins opposed in half of the Ru–Ru pairs at 2.53 Å and 1/3 at 5.79 Å)", "energy_meV_per_magnetic_atom": -58}, {"order": "spins opposed in half of the Ru–Ru pairs at 2.53 Å and all at 5.79 Å", "energy_meV_per_magnetic_atom": -40}, {"order": "spins opposed in all of the Ru–Ru pairs at 2.53 Å and 2/3 at 5.79 Å", "energy_meV_per_magnetic_atom": -17.5}, {"order": "spins opposed in all of the Ru–Ru pairs at 2.53 Å and 1/3 at 5.79 Å", "energy_meV_per_magnetic_atom": -15.2}, {"order": "parallel spins (1.2 μB on only 2/3 of the Ru)", "energy_meV_per_magnetic_atom": 0}]}, "structure": {"cell": {"a": 10.228, "b": 5.876, "c": 10.216, "beta": 108.63}, "sites": [["Ba", "2a", 0, 0, 0], ["Ba", "2a", 0.1566, 0, 0.4605], ["Ba", "2a", 0.414, 0, 0.243], ["Ba", "2a", 0.5739, 0, 0.7069], ["Y", "2a", 0.2866, 0, 0.8531], ["Ru", "2a", 0.6956, 0, 0.0932], ["Ru", "2a", 0.7858, 0, 0.3516], ["Ru", "2a", 0.8778, 0, 0.6128], ["O", "2a", 0.073, 0, 0.7093], ["O", "2a", 0.5, 0, 0.9974], ["O", "2a", 0.6786, 0, 0.49], ["O", "2a", 0.895, 0, 0.2155], ["O", "4b", 0.1664, 0.2639, 0.2288], ["O", "4b", 0.2304, 0.2646, 0.9782], ["O", "4b", 0.3431, 0.2644, 0.727], ["O", "4b", 0.4079, 0.2694, 0.4763]], "relaxed_in": "r²SCAN", "starting_structure": "a guess, made by putting other elements into another crystal's structure, and relaxing or resizing it with learned potentials"}, "ground_state": {"method": "r²SCAN", "program": "dft", "energy_above_hull_meV_per_atom": 5}, "notes_on_the_results": {"notes": ["By their coarse meshes of k-points, the list's energies can be several meV off.", "The crystal's relaxation began in space group R-3m with 20 atoms in the primitive cell, and didn't keep that symmetry.", "Spins are parallel out to 2.50 Å, and opposed in all of the Ru2–Ru3 pairs at 2.53 Å. The spins form (011) layers 1.3 Å apart, two up and two down.", "This is the lowest state found from 15 collinear starts. The list's distances and energies, per Ru, are from rougher runs with fewer k-points, on the structure relaxed from parallel spins. With the two compared states relaxed and with the full k-points, this state lies 67 meV per Ru below the state that parallel spins led to. The list leaves out further states, from −12.7 up. In the list, the states at −40, −17.5 and 0 are metals.", "Without a U, the gap in r²SCAN of a compound with moments on an open d shell can be several times too narrow.", "The ground state leaves out spin–orbit coupling, which is strong on Ru, and can change or remove the moments, and with them the order and any gap."]}}